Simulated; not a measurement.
{"title": "Ordered monolayers of R–NH₂ (R = dodecyl) on bare Ru(10-10)", "method": "Plane-wave PAW DFT in VASP 6.6.1, at 0 K with no vibrations. rev-vdW-DF2 relaxed the structures, and r²SCAN+rVV10, optB88-vdW and BEEF-vdW are single points on those. The three vdW-DFs use VASP's recommended PAW datasets at 500 eV, and r²SCAN+rVV10 harder ones at 600 eV. The single points have real-space projectors, a dipole correction and on a metal a finer mesh of k-points than the relaxations. Smearing is Gaussian, of 0.15 eV on a metal and otherwise 0.03, and energies are extrapolated to none. At each density, rigid molecules with extended chains were packed from random starts, the learned potential PET-MAD-S with D3 relaxed and varied the best of those, and DFT relaxed the lowest few. The free molecule is the lowest of up to four conformers, with its chain extended.", "known_errors": "This kind of calculation missed our marks against measured monolayers, each of which was compared at its measured density, or else at the one with the lowest energy per molecule. For 33 layers the change of work function was off by 0.5 to 0.6 eV (69 to 87%, by the functional), mostly too negative, which is about as poor as guessing one value. Only 8 of those were measured from a clean face, and there rev-vdW-DF2 was off by 0.4 eV (56%). The tilts of 22 were off by 23° (109%), mostly too large. The thicknesses of 13 were off by 18%, and the densities of 18 by 19%, both mostly too small. The energies are unchecked. A second, harder search of 55 random layers found a packing over 0.1 eV lower for 3 of them, by up to 0.3 eV (16%). It moved their changes of work function, which depend strongly on the packing, by about 0.14 eV (12%) on average, and by up to 1.6 eV. Finer k-points moved 16 layers' energies by at most 0.02 eV (0.3% on average). The layer is a perfect crystal with at most three molecules in its cell, on a flat face. So small a cell can space the heads unevenly, which overstates a layer's crowding. A real layer has disordered chains, domains and pinholes, and may rebuild the face, as thiolates do on Cu, Ag and Au by binding adatoms. The search started from the stated form of the head, with acidic protons free to move, so another form may be lower. No barrier to forming the layer, or to its falling apart, was calculated. The energies leave out the entropy that a gas loses on binding, and any solvent, so they don't by themselves say which density forms. ", "face": {"name": "bare Ru(10-10)", "made": "The slab was cut from the bulk crystal, with 8 atomic layers. The lowest 4 are held at the bulk's places. It keeps the lattice constants of r²SCAN+rVV10, and was relaxed again in each layer's own cell.", "caveat": "In r²SCAN+rVV10 this slab is slightly lower with weak magnetic moments, which are probably an artefact of the functional. The values here are with no spin."}, "molecule": {"formula": "C₁₂H₂₇N", "smiles": "NCCCCCCCCCCCC", "R": "dodecyl"}, "equation": "R–NH₂ → RNH₂*", "notation": "* marks what is on the face, and a negative energy is downhill from the clean face and the gas. A tilt is from the face's normal, and the thickness runs from the clean face's highest atom to each molecule's highest, both other than H, and is averaged over the cell's molecules. The change of work function is that of the vacuum level over the face, against that under the slab.", "layers": [{"molecules_per_nm²": 4.36, "area_per_molecule_Å²": 22.9, "molecules_in_the_cell": 1, "k_points": "8×10", "energy_of_the_equation_per_molecule_eV": {"rev-vdW-DF2": -2.19, "r²SCAN+rVV10": -2.32, "optB88-vdW": -2.58, "BEEF-vdW": -1.65}, "energy_per_area_in_rev-vdW-DF2_eV_per_nm²": -9.5, "change_of_work_function_eV": {"rev-vdW-DF2": -2.87, "r²SCAN+rVV10": -2.91, "optB88-vdW": -2.86, "BEEF-vdW": -2.8}, "work_function_of_the_clean_slab_eV": {"rev-vdW-DF2": 5.05, "r²SCAN+rVV10": 4.85, "optB88-vdW": 5.05, "BEEF-vdW": 4.97}, "tilt_of_each_tail_degrees": [39], "thickness_Å": 14.1, "gauche_bonds_within_the_cell's_tails": 0, "each_molecule's_bonds_to_the_face_Å": ["N–Ru 2.22"], "packings_relaxed_with_the_potential": 80, "DFT's_other_packings_above_it_eV_per_molecule": [0.0, 0.07]}, {"molecules_per_nm²": 3.49, "area_per_molecule_Å²": 28.7, "molecules_in_the_cell": 2, "k_points": "4×8", "energy_of_the_equation_per_molecule_eV": {"rev-vdW-DF2": -2.25, "r²SCAN+rVV10": -2.4, "BEEF-vdW": -1.62}, "energy_per_area_in_rev-vdW-DF2_eV_per_nm²": -7.9, "change_of_work_function_eV": {"rev-vdW-DF2": -2.34, "r²SCAN+rVV10": -2.34, "BEEF-vdW": -2.27}, "work_function_of_the_clean_slab_eV": {"rev-vdW-DF2": 5.04, "r²SCAN+rVV10": 4.83, "BEEF-vdW": 4.96}, "tilt_of_each_tail_degrees": [53, 54], "thickness_Å": 11.2, "gauche_bonds_within_the_cell's_tails": 0, "each_molecule's_bonds_to_the_face_Å": ["N–Ru 2.20", "N–Ru 2.18"], "packings_relaxed_with_the_potential": 80, "DFT's_other_packings_above_it_eV_per_molecule": [0.01, 0.04], "notes_on_the_results": {"doubts": ["optB88-vdW gave no energy, since one of its runs didn't converge or stopped."]}}], "between_the_densities": {"molecules_per_nm²_with_the_lowest_energy_per_molecule": {"rev-vdW-DF2": 3.49, "r²SCAN+rVV10": 3.49, "BEEF-vdW": 4.36}, "one_density_is_within_0.05_eV_of_the_lowest_in_every_method": true, "energy_of_each_added_molecule_eV": {"from 3.49 to 4.36 per nm²": {"rev-vdW-DF2": -1.9, "r²SCAN+rVV10": -2.0, "BEEF-vdW": -1.8}}, "note": "An added molecule's energy is a small difference between two layers, which magnifies their errors several times."}, "structure_of_one_layer": {"molecules_per_nm²": 4.36, "cell_Å": [[5.394, 0.0, 0.0], [0.0, 4.252, 0.0], [0.0, 0.0, 42.0]], "atoms_Å": ["Ru 0.00 1.06 1.00 held", "Ru 1.35 3.19 1.78 held", "Ru 1.35 1.06 3.34 held", "Ru 2.70 3.19 4.11 held", "Ru 2.70 1.06 5.72", "Ru 4.05 3.18 6.49", "Ru 4.05 1.05 8.03", "Ru -0.00 3.21 8.73", "Ru 2.70 1.06 1.00 held", "Ru 4.05 3.19 1.78 held", "Ru 4.05 1.06 3.34 held", "Ru 0.00 3.19 4.11 held", "Ru -0.00 1.07 5.73", "Ru 1.35 3.18 6.49", "Ru 1.36 1.05 8.03", "Ru 2.69 3.19 8.81", "N 2.75 2.45 10.90", "C 1.48 2.26 11.62", "C 1.61 1.61 13.00", "C 0.24 1.30 13.60", "C 0.30 0.64 14.98", "C -1.07 0.30 15.55", "C -1.02 -0.35 16.93", "C -2.40 -0.70 17.50", "C -2.34 -1.33 18.89", "C -3.72 -1.67 19.45", "C -3.68 -2.28 20.85", "C -5.06 -2.63 21.40", "C -5.02 -3.23 22.81", "H 3.20 1.54 10.71", "H 3.42 3.02 11.45", "H 0.98 3.24 11.70", "H 0.85 1.63 10.96", "H 2.20 0.68 12.91", "H 2.19 2.27 13.69", "H -0.35 2.23 13.67", "H -0.31 0.64 12.90", "H 0.92 -0.28 14.92", "H 0.84 1.31 15.68", "H -1.60 -0.38 14.85", "H -1.69 1.22 15.60", "H -0.50 0.33 17.63", "H -0.40 -1.26 16.89", "H -3.02 0.22 17.53", "H -2.92 -1.39 16.80", "H -1.83 -0.63 19.58", "H -1.72 -2.24 18.86", "H -4.35 -0.76 19.47", "H -4.23 -2.37 18.76", "H -3.17 -1.58 21.55", "H -3.05 -3.20 20.84", "H -5.69 -1.72 21.40", "H -5.56 -3.34 20.71", "H -4.60 -2.51 23.53", "H -6.03 -3.49 23.17", "H -4.40 -4.14 22.84"]}, "run_times": ["rev-vdW-DF2 relaxation of a molecule in VASP, with the learned potential PET-MAD-S choosing the steps, 2 runs (40 atoms): 335 to 375 s each on 32 vCPUs (AMD EPYC).", "single points of a molecule in VASP, in rev-vdW-DF2, optB88-vdW, BEEF-vdW (40 atoms): 439 s on 32 vCPUs (AMD EPYC).", "single points of a molecule in VASP, in r²SCAN+rVV10 (40 atoms): 391 s on 32 vCPUs (AMD EPYC).", "search over packings with the learned potential PET-MAD-S and D3 (56 atoms): 186 s on 16 vCPUs (Intel Xeon).", "rev-vdW-DF2 relaxation in VASP, with the learned potential PET-MAD-S choosing the steps, 6 runs (56 to 120 atoms): 1,065 to 7,385 s each on 32 vCPUs (AMD EPYC, Intel Xeon).", "rev-vdW-DF2 relaxation in VASP, with the learned potential PET-MAD-S choosing the steps, 6 runs (16 to 40 atoms): 884 to 3,657 s each on 16 vCPUs (AMD EPYC, Intel Xeon).", "single points in VASP, in rev-vdW-DF2, optB88-vdW, BEEF-vdW, 4 runs (56 to 120 atoms): 2,465 to 9,438 s each on 32 vCPUs (AMD EPYC, Intel Xeon).", "single points in VASP, in rev-vdW-DF2, optB88-vdW, BEEF-vdW, 4 runs (16 to 40 atoms): 3,137 to 18,435 s each on 16 vCPUs (AMD EPYC, Intel Xeon).", "single points in VASP, in r²SCAN+rVV10, 4 runs (16 to 120 atoms): 2,305 to 15,233 s each on 32 vCPUs (AMD EPYC, Intel Xeon).", "single points in VASP, in rev-vdW-DF2, with spin, 2 runs (56 to 120 atoms): 1,338 to 2,594 s each on 32 vCPUs (AMD EPYC).", "search over packings with the learned potential PET-MAD-S and D3 (120 atoms): 425 s on 32 vCPUs (Intel Xeon)."]}